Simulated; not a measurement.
{"property": "segregation of a dopant, solute or vacancy to a planar fault", "host": "IrAl", "host_structure": "B2", "fault": "antiphase boundary on (1 1 0), with a shift of 1/2[1 -1 1]", "guest": "Hf on a site of Ir", "series": ["Guests on sites of Ir at the antiphase boundary on (1 1 0), with a shift of 1/2[1 -1 1] in B2 IrAl"], "definition": "A segregation energy is that of the cell with the guest at a site, less that with it at the reference, 11.7 Å from the fault's middle. A negative one means that the fault binds the guest. As the clean fault relaxed, its two sides moved 0.7 Å sideways from the ideal structure's.", "method": "r²SCAN, with plane waves and PAW, in a fixed periodic cell of 132 sites, in which the faults lie 23 Å apart and the guest 8.5 Å from its images. The learned potential PET-MAD, which knows no charge, relaxed 15 starts, with the guest or its neighbours pushed off each site. r²SCAN relaxed every atom, from each ideal site, keeping each start's symmetry. The plane waves faded out smoothly about a cutoff of 570 eV, with Gaussian smearing of 0.2 eV, and energies are taken to zero width. It was relaxed on 3×3×1 k-points, and its energy is on 9×8×2. The DFT code's search for lower electronic states ran on each final structure, on the coarser mesh, and included magnetic ones. PBEsol and RPBE repeated the main sites as single points on r²SCAN's structures, at 330 and 330 eV. The structures were scaled by 0.999 for PBEsol and 1.013 for RPBE, which brings the pure host to that functional's own volume. There is no spin–orbit coupling, and no vibration or temperature. Neighbours are listed out to 3.16 Å, or to 1.22 times the nearest one's distance if that is more.", "known_errors": "These segregation energies haven't been checked against measurements. Wider or longer cells, or denser k-meshes, moved the energies of ten substitutional solutes in nonmagnetic elemental metals by 0.005 eV (5%) on average, and at most by 0.02. Larger cells weren't tried in compounds. A search with three times the starts and no symmetry changed one of 13 cases drawn at random, none of them an interstitial, by over 0.01 eV. That was Ni in TiN, by 0.06, which can leave its site in several directions. A metal's expansion is an estimate, corrected by the finer mesh's stress and a guessed stiffness, and can differ by 0.05 Å from its relaxed structure's.", "segregation_energy_on_the_site_nearest_the_fault's_middle_eV": {"r2SCAN": -1.801, "PBEsol": -1.665, "RPBE": -1.555}, "agreement": "The methods agree on the sign. They span 0.246, or 15% of their mean size.", "sites": [{"height_ang": 1.15, "segregation_energy_eV": {"r2SCAN": -1.801, "PBEsol": -1.665, "RPBE": -1.555}, "r2SCAN": {"without_the_guest": {"neighbours_ang": "2 Al at 2.535, 1 Al at 2.554, 2 Al at 2.563, 2 Al at 2.625, 1 Ir at 2.917, 4 Ir at 2.994, 1 Ir at 3.076", "bader_charge_e": -2.39}, "neighbours_ang": "2 Al at 2.716, 1 Al at 2.735, 2 Ir at 2.739, 2 Al at 2.798, 2 Al at 2.821, 1 Ir at 2.865, 1 Ir at 2.871, 1 Ir at 2.972, 1 Ir at 3.119", "move_off_the_site_ang": 0.26, "bader_charge_e": 1.28, "segregation_on_the_coarser_mesh_eV": -1.888}}, {"height_ang": 3.26, "segregation_energy_eV": {"r2SCAN": -0.815, "PBEsol": -0.703, "RPBE": -0.692}, "r2SCAN": {"without_the_guest": {"neighbours_ang": "2 Al at 2.547, 2 Al at 2.590, 2 Al at 2.597, 2 Al at 2.670, 1 Ir at 2.917, 1 Ir at 2.967, 3 Ir at 2.994, 1 Ir at 3.076", "bader_charge_e": -2.28}, "neighbours_ang": "1 Ir at 2.631, 2 Al at 2.736, 4 Al at 2.749, 2 Al at 2.800, 1 Ir at 2.821, 1 Ir at 2.926, 1 Ir at 2.938, 2 Ir at 3.093", "move_off_the_site_ang": 0.2, "bader_charge_e": 1.45, "segregation_on_the_coarser_mesh_eV": -0.898}}, {"height_ang": 5.36, "segregation_energy_eV": {"r2SCAN": -0.365}, "r2SCAN": {"without_the_guest": {"neighbours_ang": "2 Al at 2.567, 4 Al at 2.593, 2 Al at 2.641, 1 Ir at 2.967, 1 Ir at 2.980, 4 Ir at 2.994", "bader_charge_e": -2.27}, "neighbours_ang": "4 Al at 2.728, 2 Al at 2.738, 1 Ir at 2.744, 2 Al at 2.785, 1 Ir at 2.810, 2 Ir at 2.931, 1 Ir at 3.066, 1 Ir at 3.072", "move_off_the_site_ang": 0.15, "bader_charge_e": 1.42, "segregation_on_the_coarser_mesh_eV": -0.434}}, {"height_ang": 9.58, "segregation_energy_eV": {"r2SCAN": -0.017}, "r2SCAN": {"without_the_guest": {"neighbours_ang": "4 Al at 2.590, 2 Al at 2.593, 2 Al at 2.604, 2 Ir at 2.986, 4 Ir at 2.993", "bader_charge_e": -2.31}, "neighbours_ang": "4 Al at 2.718, 2 Al at 2.729, 2 Al at 2.737, 1 Ir at 2.919, 1 Ir at 2.925, 2 Ir at 2.935, 2 Ir at 2.970", "move_off_the_site_ang": 0.03, "bader_charge_e": 1.32, "segregation_on_the_coarser_mesh_eV": -0.025}}, {"height_ang": 11.69, "role": "the reference", "stands_at_eV": 0.0, "r2SCAN": {"without_the_guest": {"neighbours_ang": "8 Al at 2.594, 2 Ir at 2.987, 4 Ir at 2.993", "bader_charge_e": -2.31}, "neighbours_ang": "4 Al at 2.716, 4 Al at 2.730, 2 Ir at 2.937, 4 Ir at 2.951", "move_off_the_site_ang": 0.0, "bader_charge_e": 1.29}}], "relaxation_volume_at_the_reference_from_the_cell's_pressure_r2SCAN_ang3": 10.1, "clean_fault_r2SCAN": {"energy_mJ_per_m2": 576, "expansion_along_the_normal_ang": 0.19, "volume_for_each_site_ang3": 13.52}, "perfect_crystal_r2SCAN": {"space_group": "Pm-3m (221)", "unstrained_cell_to_which_the_indices_refer": {"a_ang": 2.994, "b_ang": 2.994, "c_ang": 2.994, "alpha": 90.0, "beta": 90.0, "gamma": 90.0}, "bulk_modulus_at_fixed_shape_and_sites_GPa": 250}, "structures_r2SCAN": {"about": "The atoms are those nearest the guest, in Å from it, with z along the fault's normal.", "cell_ang": [[0.0, 8.467, 0.0], [-8.981, 0.0, 0.0], [-1.497, 0.723, 23.471]], "at_a_height_of_1.15_ang": ["Hf 0.000 0.000 0.000", "Al -1.662 -2.146 0.094", "Al 1.658 -2.149 0.092", "Al -0.009 1.429 -2.332", "Ir -1.492 -0.795 -2.154", "Ir 1.487 -0.802 -2.156", "Al 1.540 0.087 2.335", "Al -1.546 0.088 2.332", "Al -1.545 2.359 0.094", "Al 1.542 2.360 0.099", "Ir 2.853 0.169 0.208", "Ir -2.858 0.172 0.204", "Ir -0.002 -1.974 2.223", "Ir -0.002 2.153 2.257", "Al -0.007 -2.897 -2.111", "Al 2.969 1.315 -2.109", "Al -2.982 1.320 -2.110", "Ir -0.001 -4.050 0.184", "Ir 3.006 -2.043 2.314", "Ir -3.012 -2.043 2.313", "Al -0.006 -0.732 -4.263", "Ir 1.494 3.432 -2.242", "Ir 3.002 2.186 2.305", "Ir -3.006 2.187 2.304", "Ir -1.515 3.436 -2.242", "Ir -0.003 0.057 4.413", "Al 3.027 -2.936 -2.143", "Al -3.038 -2.933 -2.145"], "at_the_reference": ["Hf 0.000 0.000 0.000", "Al -1.570 2.216 0.000", "Al -1.570 -2.216 0.000", "Al 1.570 2.216 0.000", "Al 1.570 -2.216 0.000", "Al -1.567 -0.003 2.235", "Al 1.567 0.003 -2.235", "Al -1.568 0.003 -2.237", "Al 1.568 -0.003 2.237", "Ir 2.937 -0.001 0.001", "Ir -2.937 0.001 -0.001", "Ir -0.001 -2.083 -2.089", "Ir 0.001 2.083 2.089", "Ir -0.001 2.084 -2.091", "Ir 0.001 -2.084 2.091", "Ir 0.000 -4.234 0.000", "Ir -3.008 2.123 2.133", "Ir 0.000 0.007 -4.255", "Ir 0.000 -0.007 4.255", "Ir 3.008 -2.123 -2.133", "Ir 3.008 2.123 2.134", "Ir -3.008 -2.123 -2.134", "Ir -3.008 -2.129 2.134", "Ir 3.008 2.129 -2.134", "Ir -3.008 2.130 -2.134", "Ir 3.008 -2.130 2.134"]}, "run_times": ["r²SCAN relaxation of the perfect crystal, in the DFT code (2 atoms): 17 s on 8 vCPUs (AMD EPYC).", "a search of a boundary's structures on the learned potential PET-MAD (22 atoms): 32 s on 16 vCPUs (AMD EPYC).", "r²SCAN relaxation of a fault, with single points of it and of the perfect crystal, in the DFT code (22 atoms): 722 s on 16 vCPUs (AMD EPYC).", "a search of a guest's sites and forms on the learned potential PET-MAD (132 atoms): 54 s on 16 vCPUs (Intel Xeon).", "r²SCAN runs of the wide cell without a guest, in the DFT code, 2 runs (132 atoms): 609 to 1,190 s each on 16 vCPUs (Intel Xeon).", "r²SCAN relaxation and single point of a guest at one site, in the DFT code, 4 runs (132 atoms): 1,167 to 2,417 s each on 32 vCPUs (AMD EPYC, Intel Xeon).", "r²SCAN relaxation and single point of a guest at one site, in the DFT code (132 atoms): 3,599 s on 16 vCPUs (Intel Xeon 6975P-C).", "PBEsol search for the perfect crystal's volume, in the DFT code (2 atoms): 5 s on 8 vCPUs (AMD EPYC).", "PBEsol single points on r²SCAN's structures, in the DFT code, 3 runs (132 atoms): 540 to 916 s each on 16 vCPUs (Intel Xeon, Intel Xeon 6975P-C).", "RPBE search for the perfect crystal's volume, in the DFT code (2 atoms): 6 s on 8 vCPUs (AMD EPYC).", "RPBE single points on r²SCAN's structures, in the DFT code, 3 runs (132 atoms): 674 to 995 s each on 16 vCPUs (AMD EPYC 9755, Intel Xeon 6975P-C, Intel Xeon Platinum 8488C)."]}